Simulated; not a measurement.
{"material": "P6/mmm TaB₂(10-11) on Cmce Ba₅Sb₄(201)", "family": "metals on semiconductors and insulators", "design": {"substrate": "Ba5Sb4", "film": "TaB2", "fit": 1}, "method": "One abrupt interface between two stoichiometric slabs in vacuum, at 0 K, with the film strained to the substrate. Indices are on the axes of each space group's standard setting. Each crystal was relaxed beforehand in r²SCAN+rVV10 in VASP. The learned potential PET-MAD ranked its faces and endings, and with D3 chose the arrangement, and but for magnetic metals and some other magnets set the film's thinning and inner displacements and each slab's far face, which DFT holds as they are. r²SCAN+rVV10 in our DFT code (PAW, 480 eV, dipole correction) relaxed up to 6 Å on each side of the interface, and the same atoms of each slab alone, for up to three pairs of endings. The values are those of the pair with the highest work of separation less the cost of its two cuts, which is the potential's less what the bare slabs gain in DFT. Band edges are those of the unstrained bulk crystals in HSE06, plus any spin–orbit shift from r²SCAN in VASP, lined up by the atoms' potentials in each slab's middle, and followed to the interface along any field there.", "check_against_measurements": {"summary": "The barriers were compared with published measurements on 249 pairs, whatever face was measured and with a pair's two barriers related by its measured gap, and were 0.45 eV off for electrons and 0.53 for holes (root mean square), with the largest misses on wide gaps. Their differences between two substrates under one metal beat predicting none, though for electrons only narrowly without the gaps of over 5 eV, but those between two metals on one substrate didn't: they were 0.44 eV off against 0.38, though 70% of those measured at 0.2 eV or more had the right sign. The works were compared with those of 62 pairs, mostly from liquid drops on ceramics or glass and then raised by 28% (the median by which the solid metals' calculated surface energies exceed their liquids' measured surface tensions), and were 0.76 J/m² too high on average, most of all on nitrides, SiC and diamond, and their differences were worse than predicting none (1.04 against 0.54 J/m²). The dipole is unchecked. Where two metals' barriers were calculated to differ by 0.65 eV or more, the measured difference was typically a third of that, so a ranking of metals is the calculation's, and may not hold in real contacts. The 25 electron barriers that were calculated at 0.6 eV or less, with 1.5 eV or more for holes, were 0.5 eV too low on average. About a fifth of the library was added after this comparison: most of its magnets, ordered alloys and semimetals, every crystal of over 24 atoms, and those with Pr, Nd or a noble gas. Eleven electron barriers with those metals, seven of them Cr's, were then 0.77 eV off, or 0.43 without Cr on BN, which was 2.2 eV too low. Three more were stopped unfinished.", "properties": {"electron barrier": {"bar": "missed, with an error in a change of substrate of 0.63 eV, against a bar of 0.40 and 1.31 for predicting no change", "least_change_taken_as_resolved": "0.65 eV"}, "hole barrier": {"bar": "missed, with an error in a change of substrate of 0.80 eV, against a bar of 0.40 and 1.71 for predicting no change", "least_change_taken_as_resolved": "0.8 eV"}}, "failed": {"a barrier's change between two metals on one substrate": "an error of 0.44 eV, against a bar of 0.40 and 0.38 for predicting no change", "work of separation": "an error in a change of 1.04 J/m², against a bar of 0.45 and 0.54 for predicting no change"}}, "known_limit": "Against measurements of liquid metals on crystals with a gap, this method's works of separation did worse than predicting no change. They are those of ideal, clean faces, and can be many times the measured ones, above all on diamond, SiC and nitrides. Our DFT code often warns that a k-mesh, which is shifted off Γ, lacks the crystal's symmetry. For 107 bulk crystals with that warning, the HSE06 gaps were within 0.1 eV of VASP's. Its effect on the slabs is untested.", "warnings": ["Nothing tests how far the two crystals would react in time, or whether this interface could be grown. Other faces, endings or oxygen contents can give very different values."], "substrate": {"formula": "Ba5Sb4", "space_group": "Cmce", "lattice_lengths_A": [17.812, 9.064, 9.107], "face": "(201)", "cells_in_the_ending": 1, "outer_planes_before_relaxing": "BaSb₂, Ba₂ at 0.7 Å, Ba at 1.1 Å, BaSb₂ at 1.5 Å", "on_the_relaxed_bare_face": "each element's outermost atom lies at a depth of 0.0 Å for Ba and 0.2 Å for Sb", "hse06_gap_eV": 0.71, "r2scan_rvv10_gap_without_spin_orbit_coupling_eV": 0.46, "spin_orbit_coupling_included": true, "bare_ionisation_energy_eV": 3.15, "bare_electron_affinity_eV": 2.43}, "film": {"formula": "TaB2", "space_group": "P6/mmm", "lattice_lengths_A": [3.082, 3.082, 3.31], "face": "(10-11)", "cells_in_the_ending": 1, "outer_planes_before_relaxing": "B, Ta at 0.3 Å, B at 0.7 Å, B at 2.1 Å", "on_the_relaxed_bare_face": "each element's outermost atom lies at a depth of 0.0 Å for B and 0.4 Å for Ta", "note": "The lattice lengths are the unstrained crystal's, and the bare levels the strained film's.", "bare_work_function_eV": 4.49}, "fit": "9 cells of TaB₂(10-11) on 1 of Ba₅Sb₄(201), with [1-210] along [010], in 115.5 Å² and 225 atoms; the film is strained by −0.1% and −2.0% in the plane and +0.7% along its normal", "values": {"electron_barrier_eV": 0.33, "hole_barrier_eV": 0.38, "work_of_separation_J_per_m2": 1.34, "shortest_distance_across_A": 2.22, "interface_dipole_eV": 1.73}, "standard_errors": {}, "definitions": {"electron_barrier_eV": "The substrate's conduction edge less the Fermi level.", "hole_barrier_eV": "The Fermi level less the substrate's valence edge.", "work_of_separation_J_per_m2": "The energy to part the interface into two relaxed slabs, with the film still strained.", "shortest_distance_across_A": "The shortest distance between an atom of the substrate and one of the film.", "interface_dipole_eV": "How far joining raises the film's levels against the substrate's, from where a common vacuum level puts them."}, "search": ["the learned potential PET-MAD, with D3's dispersion, relaxed 32 placings, and has a work of separation of 1.59 J/m² for this one", "Ba₅Sb₄ ends, before relaxing and in one cell of its face, in BaSb₂, Ba₂ at 0.7 Å, Ba at 1.1 Å, BaSb₂ at 1.5 Å", "TaB₂ ends, before relaxing and in one cell of its face, in B, Ta at 0.3 Å, B at 0.7 Å, B at 2.1 Å"], "other_endings": [], "bonding": "shortest distance across 2.22 Å (B–Sb, the film's atom first); contacts within 1.17 times their covalent radii and 0.7 Å of both atoms' shortest: B–Sb 1.7 per nm² at 2.22–2.37 Å, B–Ba 7.8 per nm² at 2.86–3.40 Å, Ta–Sb 1.7 per nm² at 2.87–2.92 Å, Ta–Ba 1.7 per nm² at 3.27–3.84 Å", "structure": {"cell_A": [[9.064, 0.0, 0.0], [-4.532, 12.738, 0.0], [0.0, 0.0, 48.0]], "symbols": "Ba Sb Sb Ba Ba Ba Sb Sb Ba Ba Sb Sb Ba Ba Ba Sb Sb Ba Ba Sb Sb Ba Ba Ba Sb Sb Ba Ba Sb Sb Ba Ba Ba Sb Sb Ba Ba Sb Sb Ba Ba Ba Sb Sb Ba Ba Sb Sb Ba Ba Ba Sb Sb Ba Ba Sb Sb Ba Ba Ba Sb Sb Ba B Ta B B Ta B B Ta B B Ta B B Ta B B Ta B B Ta B B Ta B B Ta B B Ta B B Ta B B Ta B B Ta B B Ta B B Ta B B Ta B B Ta B B Ta B B Ta B B Ta B B Ta B B Ta B B Ta B B Ta B B Ta B B Ta B B Ta B B Ta B B Ta B B Ta B B Ta B B Ta B B Ta B B Ta B B Ta B B Ta B B Ta B B Ta B B Ta B B Ta B B Ta B B Ta B B Ta B B Ta B B Ta B B Ta B B Ta B B Ta B B Ta B B Ta B B Ta B B Ta B B Ta B B Ta B", "substrate_atoms": 63, "positions_from_the_learned_potential_A": [[2.63, 9.72, 7.27], [3.38, 5.77, 7.47], [0.31, 12.53, 7.38], [2.08, 1.71, 7.83], [0.07, 5.9, 8.12], [-1.65, 9.95, 8.34], [4.68, 11.75, 8.8], [5.76, 6.66, 8.79], [5.98, 3.02, 8.7], [1.61, 12.13, 10.5], [1.02, 8.47, 10.36], [-0.02, 3.38, 10.35], [2.97, 5.24, 10.94], [4.58, 9.15, 11.16], [1.56, 0.43, 11.55], [4.52, 2.22, 11.75], [-0.97, 9.92, 11.94], [-1.54, 6.3, 11.97], [7.52, 2.62, 13.55], [3.51, 11.72, 13.63], [4.53, 6.73, 13.7], [1.54, 8.46, 14.09], [-0.0, 12.45, 14.35], [2.99, 3.71, 14.62], [0.0, 5.45, 15.01], [1.02, 0.45, 15.07], [-2.99, 9.55, 15.16], [6.07, 5.87, 16.73], [5.56, 2.24, 16.82], [-0.0, 9.98, 16.88], [2.99, 11.71, 17.27], [-0.0, 2.97, 17.54], [1.54, 6.97, 17.8], [4.53, 8.7, 18.19], [3.51, 3.71, 18.26], [2.99, 0.07, 18.34], [-1.54, 9.13, 19.92], [-1.02, 5.49, 20.0], [-0.0, 0.5, 20.07], [6.07, 2.23, 20.45], [4.53, 6.23, 20.72], [2.99, 10.22, 20.99], [0.0, 11.96, 21.38], [1.02, 6.96, 21.44], [1.54, 3.33, 21.53], [-3.01, 12.4, 23.15], [5.52, 8.69, 23.14], [4.52, 3.82, 23.4], [-1.53, 5.52, 23.56], [-0.14, 9.53, 23.83], [5.93, 0.78, 24.21], [-0.05, 2.51, 24.55], [3.53, 10.22, 24.54], [2.86, 6.61, 24.51], [2.67, 3.09, 26.68], [-1.16, 11.88, 26.21], [-0.07, 6.91, 26.58], [-2.86, 8.89, 26.9], [0.17, 0.06, 27.04], [7.09, 4.29, 26.98], [4.18, 6.13, 27.66], [5.67, 1.4, 27.68], [1.51, 9.72, 27.21], [-1.84, 12.64, 40.73], [-0.33, 10.87, 40.31], [4.2, 0.56, 40.48], [4.2, 1.66, 38.67], [-1.84, 12.58, 38.32], [2.69, 2.25, 37.99], [-0.33, 11.88, 36.6], [4.2, 1.55, 36.25], [-1.84, 12.44, 35.9], [2.69, 0.82, 34.51], [-0.33, 11.7, 34.17], [4.2, 1.37, 33.81], [-1.84, 10.99, 32.43], [2.69, 0.66, 32.09], [-0.34, 11.59, 31.77], [-0.35, 12.66, 30.22], [-1.84, 10.87, 30.08], [2.69, 0.56, 29.66], [1.18, 12.64, 40.73], [2.69, 10.87, 40.31], [7.23, 0.56, 40.48], [7.23, 1.66, 38.67], [1.18, 12.58, 38.32], [5.71, 2.25, 37.99], [2.69, 11.88, 36.6], [7.23, 1.55, 36.25], [1.18, 12.44, 35.9], [5.71, 0.82, 34.51], [2.7, 11.7, 34.18], [7.22, 1.37, 33.82], [1.18, 11.0, 32.47], [5.71, 0.67, 32.09], [2.7, 11.59, 31.79], [2.7, 12.65, 30.23], [1.18, 10.84, 30.2], [5.71, 0.42, 29.65], [4.21, 4.15, 40.73], [5.72, 2.38, 40.31], [5.71, 4.81, 40.48], [5.71, 5.9, 38.67], [4.2, 4.09, 38.32], [4.2, 6.49, 37.99], [5.71, 3.39, 36.6], [5.71, 5.79, 36.25], [4.2, 3.94, 35.9], [4.2, 5.06, 34.51], [5.71, 3.22, 34.16], [5.72, 5.61, 33.8], [4.2, 2.5, 32.42], [4.2, 4.91, 32.04], [5.71, 3.08, 31.72], [5.72, 4.18, 30.18], [4.21, 2.33, 30.06], [4.22, 4.72, 29.55], [4.21, 12.64, 40.73], [-3.35, 10.87, 40.31], [1.18, 0.56, 40.48], [1.18, 1.66, 38.67], [4.2, 12.58, 38.32], [-0.33, 2.25, 37.99], [-3.35, 11.88, 36.6], [1.18, 1.55, 36.25], [4.2, 12.44, 35.9], [8.74, 0.82, 34.51], [-3.35, 11.7, 34.17], [1.18, 1.37, 33.82], [4.21, 10.99, 32.44], [8.74, 0.66, 32.1], [-3.34, 11.58, 31.75], [-3.35, 12.67, 30.12], [4.2, 10.85, 30.14], [8.72, 0.55, 29.75], [7.23, 4.15, 40.73], [-0.33, 2.38, 40.31], [-0.33, 4.81, 40.48], [-0.33, 5.9, 38.67], [7.23, 4.09, 38.32], [-1.84, 6.49, 37.99], [-0.33, 3.39, 36.6], [-0.33, 5.79, 36.25], [7.23, 3.94, 35.9], [7.23, 5.06, 34.51], [-0.33, 3.21, 34.16], [-0.33, 5.61, 33.8], [7.22, 2.5, 32.42], [7.23, 4.9, 32.06], [-0.33, 3.09, 31.75], [-0.33, 4.17, 30.01], [7.24, 2.35, 30.09], [7.22, 4.81, 29.73], [5.72, 8.4, 40.73], [-1.84, 6.63, 40.31], [-1.84, 9.05, 40.48], [-1.84, 10.15, 38.67], [5.71, 8.34, 38.32], [-3.35, 10.74, 37.99], [-1.84, 7.64, 36.6], [-1.84, 10.04, 36.25], [5.71, 8.19, 35.9], [5.71, 9.31, 34.51], [-1.83, 7.45, 34.15], [-1.84, 9.86, 33.82], [5.72, 6.74, 32.4], [5.73, 9.14, 32.08], [-1.82, 7.32, 31.7], [-1.84, 8.45, 30.08], [5.73, 6.62, 30.05], [5.7, 9.08, 29.72], [1.18, 4.15, 40.73], [2.69, 2.38, 40.31], [2.69, 4.81, 40.48], [2.69, 5.9, 38.67], [1.18, 4.09, 38.32], [1.18, 6.49, 37.99], [2.69, 3.39, 36.6], [2.69, 5.79, 36.25], [1.18, 3.94, 35.9], [1.18, 5.06, 34.51], [2.69, 3.22, 34.16], [2.69, 5.61, 33.8], [1.19, 2.51, 32.42], [1.18, 4.9, 32.05], [2.7, 3.09, 31.72], [2.7, 4.16, 30.1], [1.17, 2.35, 30.11], [1.2, 4.78, 29.64], [-0.33, 8.4, 40.73], [1.18, 6.63, 40.31], [1.18, 9.05, 40.48], [1.18, 10.15, 38.67], [-0.33, 8.34, 38.32], [-0.33, 10.74, 37.99], [1.18, 7.64, 36.6], [1.18, 10.04, 36.25], [-0.33, 8.19, 35.9], [-0.33, 9.31, 34.51], [1.18, 7.45, 34.15], [1.18, 9.86, 33.83], [-0.33, 6.73, 32.37], [-0.33, 9.14, 32.09], [1.17, 7.32, 31.71], [1.19, 8.44, 30.12], [-0.32, 6.61, 29.95], [-0.32, 9.09, 29.68], [2.69, 8.4, 40.73], [4.2, 6.63, 40.31], [4.2, 9.05, 40.48], [4.2, 10.15, 38.67], [2.69, 8.34, 38.32], [2.69, 10.74, 37.99], [4.2, 7.64, 36.6], [4.2, 10.04, 36.25], [2.69, 8.19, 35.9], [2.69, 9.31, 34.51], [4.21, 7.45, 34.16], [4.21, 9.85, 33.82], [2.69, 6.74, 32.4], [2.69, 9.13, 32.1], [4.21, 7.32, 31.73], [4.21, 8.45, 30.2], [2.69, 6.62, 30.05], [2.71, 9.07, 29.74]], "relaxed_positions_A": [[2.63, 9.72, 7.27], [3.38, 5.77, 7.47], [0.31, 12.53, 7.38], [2.08, 1.71, 7.83], [0.07, 5.9, 8.12], [-1.65, 9.95, 8.34], [4.68, 11.75, 8.8], [5.76, 6.66, 8.79], [5.98, 3.02, 8.7], [1.61, 12.13, 10.5], [1.02, 8.47, 10.36], [-0.02, 3.38, 10.35], [2.97, 5.24, 10.94], [4.58, 9.15, 11.16], [1.56, 0.43, 11.55], [4.52, 2.22, 11.75], [-0.97, 9.92, 11.94], [-1.54, 6.3, 11.97], [7.52, 2.62, 13.55], [3.51, 11.72, 13.63], [4.53, 6.73, 13.7], [1.54, 8.46, 14.09], [0.0, 12.45, 14.35], [2.99, 3.71, 14.62], [0.0, 5.45, 15.01], [1.02, 0.45, 15.07], [-2.99, 9.55, 15.16], [6.07, 5.87, 16.73], [5.56, 2.24, 16.82], [0.0, 9.98, 16.88], [2.99, 11.71, 17.27], [0.0, 2.97, 17.54], [1.54, 6.97, 17.8], [4.53, 8.7, 18.19], [3.51, 3.71, 18.26], [2.99, 0.07, 18.34], [-1.54, 9.13, 19.92], [-1.02, 5.49, 20.0], [0.0, 0.5, 20.07], [6.07, 2.23, 20.45], [4.53, 6.23, 20.72], [2.99, 10.22, 20.99], [0.0, 11.96, 21.38], [1.02, 6.96, 21.44], [1.54, 3.33, 21.53], [-3.01, 12.4, 23.17], [5.52, 8.68, 23.14], [4.52, 3.78, 23.42], [-1.52, 5.5, 23.52], [-0.15, 9.51, 23.81], [5.93, 0.73, 24.24], [-0.06, 2.51, 24.55], [3.51, 10.19, 24.53], [2.9, 6.6, 24.51], [2.69, 3.11, 26.71], [-1.19, 11.85, 26.22], [-0.04, 6.89, 26.41], [-2.85, 8.84, 26.88], [0.13, 0.06, 27.04], [7.06, 4.3, 26.96], [4.17, 6.14, 27.7], [5.72, 1.39, 27.73], [1.46, 9.66, 27.22], [-1.83, 12.63, 40.8], [-0.32, 10.86, 40.38], [4.21, 0.55, 40.54], [4.21, 1.65, 38.73], [-1.83, 12.57, 38.39], [2.7, 2.24, 38.06], [-0.32, 11.87, 36.66], [4.21, 1.54, 36.32], [-1.83, 12.43, 35.97], [2.7, 0.81, 34.58], [-0.32, 11.7, 34.24], [4.21, 1.37, 33.88], [-1.84, 11.0, 32.48], [2.7, 0.67, 32.18], [-0.33, 11.58, 31.82], [-0.35, 12.67, 30.26], [-1.84, 10.88, 30.13], [2.69, 0.57, 29.71], [1.19, 12.63, 40.8], [2.7, 10.86, 40.38], [7.23, 0.55, 40.54], [7.23, 1.65, 38.73], [1.19, 12.57, 38.39], [5.72, 2.24, 38.06], [2.7, 11.87, 36.66], [7.23, 1.54, 36.32], [1.19, 12.43, 35.97], [5.72, 0.81, 34.58], [2.7, 11.69, 34.26], [7.22, 1.37, 33.89], [1.18, 11.01, 32.52], [5.72, 0.66, 32.16], [2.7, 11.58, 31.85], [2.71, 12.66, 30.29], [1.19, 10.86, 30.25], [5.72, 0.44, 29.73], [4.21, 4.14, 40.8], [5.72, 2.37, 40.38], [5.72, 4.8, 40.54], [5.72, 5.89, 38.73], [4.21, 4.08, 38.39], [4.21, 6.48, 38.06], [5.72, 3.38, 36.66], [5.72, 5.78, 36.32], [4.21, 3.93, 35.97], [4.21, 5.05, 34.58], [5.73, 3.21, 34.24], [5.72, 5.6, 33.86], [4.21, 2.51, 32.48], [4.21, 4.9, 32.12], [5.72, 3.08, 31.78], [5.73, 4.2, 30.24], [4.23, 2.35, 30.12], [4.22, 4.73, 29.6], [4.21, 12.63, 40.8], [-3.34, 10.86, 40.38], [1.19, 0.55, 40.54], [1.19, 1.65, 38.73], [4.21, 12.57, 38.39], [-0.32, 2.24, 38.06], [-3.34, 11.87, 36.66], [1.19, 1.54, 36.32], [4.21, 12.43, 35.97], [8.74, 0.81, 34.58], [-3.34, 11.7, 34.25], [1.19, 1.38, 33.89], [4.22, 10.99, 32.49], [8.74, 0.67, 32.19], [-3.33, 11.58, 31.81], [-3.34, 12.69, 30.14], [4.21, 10.86, 30.2], [8.73, 0.56, 29.82], [7.23, 4.14, 40.8], [-0.32, 2.37, 40.38], [-0.32, 4.8, 40.54], [-0.32, 5.89, 38.73], [7.23, 4.08, 38.39], [-1.83, 6.48, 38.06], [-0.32, 3.38, 36.66], [-0.32, 5.78, 36.32], [7.23, 3.93, 35.97], [7.23, 5.05, 34.58], [-0.31, 3.2, 34.25], [-0.32, 5.61, 33.87], [7.23, 2.51, 32.47], [7.23, 4.91, 32.14], [-0.32, 3.08, 31.83], [-0.31, 4.18, 29.86], [7.25, 2.37, 30.14], [7.23, 4.82, 29.78], [5.72, 8.39, 40.8], [-1.83, 6.62, 40.38], [-1.83, 9.04, 40.54], [-1.83, 10.14, 38.73], [5.72, 8.33, 38.39], [-3.34, 10.73, 38.06], [-1.83, 7.63, 36.66], [-1.83, 10.03, 36.32], [5.72, 8.18, 35.97], [5.72, 9.3, 34.58], [-1.83, 7.45, 34.24], [-1.83, 9.86, 33.88], [5.73, 6.75, 32.46], [5.73, 9.15, 32.16], [-1.82, 7.33, 31.77], [-1.83, 8.45, 30.1], [5.72, 6.64, 30.12], [5.71, 9.08, 29.78], [1.19, 4.14, 40.8], [2.7, 2.37, 40.38], [2.7, 4.8, 40.54], [2.7, 5.89, 38.73], [1.19, 4.08, 38.39], [1.19, 6.48, 38.06], [2.7, 3.38, 36.66], [2.7, 5.78, 36.32], [1.19, 3.93, 35.97], [1.19, 5.05, 34.58], [2.7, 3.21, 34.25], [2.7, 5.6, 33.86], [1.19, 2.51, 32.45], [1.19, 4.92, 32.13], [2.71, 3.1, 31.77], [2.7, 4.17, 30.16], [1.16, 2.37, 30.15], [1.21, 4.79, 29.68], [-0.32, 8.39, 40.8], [1.19, 6.62, 40.38], [1.19, 9.04, 40.54], [1.19, 10.14, 38.73], [-0.32, 8.33, 38.39], [-0.32, 10.73, 38.06], [1.19, 7.63, 36.66], [1.19, 10.03, 36.32], [-0.32, 8.18, 35.97], [-0.32, 9.3, 34.58], [1.19, 7.45, 34.24], [1.19, 9.85, 33.89], [-0.32, 6.74, 32.44], [-0.33, 9.15, 32.15], [1.18, 7.32, 31.77], [1.19, 8.45, 30.16], [-0.32, 6.61, 30.02], [-0.32, 9.09, 29.73], [2.7, 8.39, 40.8], [4.21, 6.62, 40.38], [4.21, 9.04, 40.54], [4.21, 10.14, 38.73], [2.7, 8.33, 38.39], [2.7, 10.73, 38.06], [4.21, 7.63, 36.66], [4.21, 10.03, 36.32], [2.7, 8.18, 35.97], [2.7, 9.3, 34.58], [4.21, 7.44, 34.23], [4.21, 9.85, 33.88], [2.7, 6.75, 32.46], [2.69, 9.14, 32.18], [4.21, 7.32, 31.79], [4.21, 8.47, 30.25], [2.7, 6.64, 30.12], [2.71, 9.08, 29.8]], "largest_force_eV_per_A": 0.021}, "run_times": ["structure search with the learned potential PET-MAD and D3 (225 atoms): 409 s on 16 vCPUs (AMD EPYC).", "r²SCAN+rVV10 potentials and edges of a bulk crystal in our DFT code (18 atoms): 13 s on 16 vCPUs (AMD EPYC).", "HSE06 band edges of a bulk crystal in our DFT code (18 atoms): 25 s on 16 vCPUs (AMD EPYC).", "r²SCAN+rVV10 relaxation of a slab in our DFT code, 3 runs (63 to 225 atoms): 93 to 939 s each on 16 vCPUs (AMD EPYC, Intel Xeon).", "r²SCAN+rVV10 single point of a slab in our DFT code (225 atoms): 607 s on 60 vCPUs (Intel Xeon).", "r²SCAN+rVV10 single point of a slab in our DFT code, 2 runs (63 to 162 atoms): 224 to 518 s each on 16 vCPUs (Intel Xeon)."]}